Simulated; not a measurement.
{"material": "amorphous Si₆₆Al₂₉Sr₅ oxynitride with 10% N", "family": "silicate, aluminate and oxynitride glasses", "design": {"Al": 29, "Mg": 0, "Sr": 5, "La": 0, "Y": 0, "Sc": 0, "Ta": 0, "Ti": 0, "nitrogen": 10}, "nominal_atomic_percent": {"Si": 24.27, "Al": 10.66, "Sr": 1.84, "O": 56.9, "N": 6.32}, "method": "One small cell of this glass, which a learned potential quenched from the melt. r²SCAN in the DFT code relaxed the atoms without spin, in a cell whose volume the potential had set, and HSE06 was run on the result. A gap lies between a cell's highest filled and lowest empty levels at Γ, so tail and defect states count. The formation energy is from the elements' crystals and O₂ and N₂ molecules, with no correction. The quench is many orders of magnitude faster than any real melt's, and the glass has no hydrogen or pores, so a deposited film may be denser or lighter. This composition may crystallise, unmix or lose nitrogen when it is really melted.", "check_against_measurements": "None of these values has been checked against measurements.", "atoms_in_the_cell": {"Al": 9, "N": 5, "O": 45, "Si": 19, "Sr": 1}, "shows_crystalline_order": false, "formation_energy_ev_per_atom": -2.752, "r2scan_gap_ev": 3.58, "hse06_gap_ev": 4.514, "relaxation": {"converged": true, "steps": 8, "energy_change_ev": -0.117, "largest_force_left_ev_per_angstrom": 0.055}, "structure_from_the_learned_potential": {"cubic_cell_side_angstrom": 10.229, "positions_angstrom": {"Al": [[7.079, 5.207, 9.158], [8.81, 9.846, 0.558], [1.029, 8.643, 5.197], [7.928, 0.384, 4.011], [4.356, 6.862, 8.901], [7.521, 7.94, 8.997], [10.208, 5.388, 1.739], [1.55, 8.02, 0.244], [8.459, 8.006, 5.74]], "N": [[5.008, 10.206, 6.35], [0.43, 9.042, 1.632], [0.831, 4.846, 8.219], [1.063, 2.15, 9.529], [7.993, 9.417, 2.384]], "O": [[9.18, 1.06, 5.074], [2.983, 0.562, 2.518], [5.449, 7.892, 1.93], [4.043, 8.2, 7.926], [0.855, 7.521, 8.626], [9.127, 8.933, 9.232], [9.552, 8.268, 4.258], [2.798, 7.325, 2.403], [7.045, 9.066, 0.103], [4.797, 3.315, 4.803], [9.863, 3.83, 0.994], [0.001, 0.353, 7.504], [6.442, 4.155, 0.133], [0.751, 6.296, 0.376], [3.403, 0.799, 0.068], [6.71, 1.613, 3.825], [1.196, 10.078, 4.094], [1.68, 7.1, 4.766], [7.379, 3.863, 5.086], [7.248, 8.512, 7.339], [8.672, 6.259, 9.15], [5.473, 0.283, 1.682], [9.096, 6.734, 2.125], [3.412, 7.541, 0.108], [4.456, 2.738, 1.462], [1.202, 5.226, 2.936], [6.253, 4.046, 2.755], [3.69, 5.515, 3.817], [7.325, 9.342, 5.118], [7.574, 0.862, 7.109], [6.126, 6.739, 9.208], [3.01, 0.649, 7.856], [2.386, 9.262, 6.169], [1.399, 9.604, 9.371], [0.724, 1.568, 1.995], [4.52, 5.463, 1.28], [2.165, 3.045, 7.355], [5.574, 5.662, 5.702], [3.036, 4.953, 6.124], [8.933, 1.322, 0.399], [8.094, 6.339, 5.793], [3.577, 5.335, 8.583], [9.62, 2.708, 7.233], [10.004, 8.384, 6.619], [7.085, 4.589, 7.579]], "Si": [[1.328, 0.146, 2.531], [4.298, 4.88, 5.144], [4.111, 1.141, 1.458], [2.194, 0.84, 9.238], [9.361, 8.237, 2.641], [7.101, 5.129, 6.082], [0.683, 3.103, 8.133], [10.217, 2.276, 0.7], [9.114, 1.244, 6.677], [2.243, 6.257, 3.561], [6.4, 9.187, 1.607], [2.495, 4.681, 7.613], [3.684, 9.501, 7.105], [0.117, 6.119, 9.072], [6.336, 3.137, 4.095], [6.593, 9.86, 6.555], [0.163, 9.051, 8.139], [4.131, 7.012, 1.523], [5.422, 4.084, 1.363]], "Sr": [[3.019, 1.408, 5.325]]}}, "structure_relaxed_by_dft": {"cubic_cell_side_angstrom": 10.229, "positions_angstrom": {"Al": [[7.053, 5.189, 9.153], [8.764, 9.867, 0.511], [1.031, 8.665, 5.197], [7.92, 0.384, 4.012], [4.326, 6.866, 8.895], [7.514, 7.92, 8.972], [0.0, 5.388, 1.762], [1.53, 8.015, 0.221], [8.465, 7.995, 5.726]], "N": [[5.004, 10.163, 6.334], [0.479, 9.034, 1.651], [0.796, 4.848, 8.215], [1.049, 2.172, 9.507], [8.007, 9.433, 2.362]], "O": [[9.155, 1.095, 5.062], [3.031, 0.551, 2.568], [5.469, 7.858, 1.911], [3.989, 8.223, 7.962], [0.852, 7.532, 8.636], [9.112, 8.95, 9.201], [9.577, 8.286, 4.237], [2.844, 7.331, 2.458], [7.051, 9.045, 0.089], [4.801, 3.316, 4.829], [9.866, 3.826, 1.016], [0.004, 0.385, 7.497], [6.453, 4.137, 0.147], [0.747, 6.293, 0.376], [3.327, 0.795, 0.11], [6.682, 1.602, 3.822], [1.204, 10.11, 4.097], [1.707, 7.12, 4.794], [7.391, 3.839, 5.097], [7.227, 8.47, 7.32], [8.655, 6.268, 9.159], [5.469, 0.241, 1.624], [9.1, 6.741, 2.111], [3.397, 7.523, 0.133], [4.482, 2.71, 1.474], [1.222, 5.254, 2.959], [6.254, 4.049, 2.776], [3.714, 5.514, 3.836], [7.337, 9.329, 5.11], [7.574, 0.826, 7.103], [6.106, 6.721, 9.184], [3.043, 0.688, 7.876], [2.362, 9.299, 6.196], [1.381, 9.62, 9.341], [0.781, 1.566, 1.967], [4.52, 5.443, 1.285], [2.121, 3.068, 7.316], [5.59, 5.64, 5.763], [3.014, 4.973, 6.113], [8.955, 1.332, 0.411], [8.124, 6.319, 5.759], [3.533, 5.34, 8.582], [9.58, 2.726, 7.223], [9.999, 8.398, 6.614], [7.152, 4.567, 7.582]], "Si": [[1.365, 0.153, 2.538], [4.314, 4.881, 5.172], [4.113, 1.125, 1.461], [2.177, 0.864, 9.219], [9.381, 8.237, 2.627], [7.134, 5.117, 6.084], [0.653, 3.109, 8.107], [0.004, 2.279, 0.703], [9.094, 1.251, 6.668], [2.275, 6.27, 3.604], [6.405, 9.153, 1.593], [2.457, 4.693, 7.598], [3.679, 9.52, 7.113], [0.098, 6.128, 9.078], [6.335, 3.129, 4.112], [6.592, 9.831, 6.549], [0.163, 9.078, 8.12], [4.129, 6.991, 1.537], [5.434, 4.069, 1.38]], "Sr": [[3.028, 1.417, 5.3]]}}, "run_times": ["a learned potential's quench at 7 K/ps in LAMMPS, 4 melts to a run, 4 runs (399 to 400 atoms): 3,951 to 4,162 s each on 4 vCPUs (AMD EPYC).", "a learned potential's quench of 6 small cells in LAMMPS (79 atoms): 307 s on 4 vCPUs (AMD EPYC).", "r²SCAN relaxation, 6 runs (79 to 82 atoms): 16 to 73 s each on 16 vCPUs (AMD EPYC, Intel Xeon).", "r²SCAN single point, 6 runs (79 to 82 atoms): 6 to 20 s each on 16 vCPUs (AMD EPYC, Intel Xeon).", "HSE06 single point, 6 runs (79 to 82 atoms): 14 to 29 s each on 16 vCPUs (AMD EPYC)."]}